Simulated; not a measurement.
{"property": "ideal hydrostatic tensile strength", "host": "CdTe", "host_structure": "zinc-blende", "load": "hydrostatic tension", "series": ["Ideal strengths of zinc-blende CdTe", "The ideal strength of crystals in hydrostatic tension"], "definition": "The crystal is expanded, with its atoms relaxed and its shape set so that the stress is the same in every direction. The strain is the mean linear one. The x axis is along [1 0 0]. The ideal strength is the first peak of the true stress against the engineering strain, along a path that keeps the cell's periodicity and the symmetry that the load leaves. It is an upper bound for a crystal with no defects, and real ones usually fail far below it.", "method": "r²SCAN, PBEsol and RPBE each relaxed the crystal and followed its own path, in VASP 6.6.1 (a patched build), in a cell of 2 atoms with 3,456 k-points and Gaussian smearing of 0.1 eV. All values are from plane waves to 600 eV and the PAW datasets Cd_GW and Te (but Te_GW in HSE06). Stresses were corrected for the basis's Pulay stress. An optimiser of ours relaxed whatever the load's symmetry leaves free, until what was left should change the stress by about 1% or 0.02 GPa, though a point, even the peak, can be some 6% high where the crystal is about to give way. A fall of under 2% or 0.03 GPa isn't counted as a peak. The peak is the highest calculated point, so its strain can be off by half a step, and its stress can be about 2% low. HSE06 is a single point at r²SCAN's peak, on 108 k-points. Its stress is the slope of its energy along that path, with r²SCAN's change to the finer mesh added, so it only estimates its own peak. The runs had no spin, and at the highest stress a start from parallel moments found no lower state. r²SCAN's path was tested near its highest stress, and further back if it was unstable there. The test took the phonons by finite displacements (Phonopy), at the 16 wavevectors of a supercell of 32 atoms with 27 k-points, and long waves in every direction from the elastic constants under that stress. It misses instabilities at other wavevectors, and any that has healed by that strain. Wavevectors are in the conventional cell's reciprocal vectors. Gaps are those on the k-mesh. There is no spin–orbit coupling, zero-point motion or temperature.", "known_errors": "Values of this sort haven't been checked against measurements. In a sample of cases, a finer k-mesh with less smearing moved most peaks by under 1%, but several metals' by up to 7%. Where a curve pauses, the mesh can also decide whether that pause counts as the first peak, and so change the value severalfold. Single points in a second code, our DFT code, on the same structures gave most peak stresses within 2%, and all over 1 GPa within 6%. Where PBEsol's peak was estimated in the same way as HSE06's, as a test, it missed that functional's own by 1% at the median, but by over 10% in a few cases.", "peak_stress_GPa": {"r2SCAN": 6.29, "PBEsol": 6.26, "RPBE": 4.55, "HSE06": 6.24}, "agreement": "The methods span 1.74 GPa, or 30% of their mean size.", "strain_at_the_peak_percent": {"r2SCAN": 14.0, "PBEsol": 14.0, "RPBE": 14.0}, "how_the_path_ends": {"r2SCAN, PBEsol and RPBE": "The stress passes through a smooth peak."}, "earlier_instability": "In r²SCAN the path becomes unstable at about 11.4% strain and 6.1 GPa, which is 97% of its highest stress, by a long elastic wave that runs along about (1, 0, 0) in x, y and z and moves the atoms along (0, 1, 0). Beyond that the crystal would leave this path. It may fail there, or turn into a less symmetric form that carries more, which wasn't followed.", "peak_stress_over_three_times_the_bulk_modulus_r2SCAN": 0.052, "unstrained_crystal": {"space_group": "F-43m (216)", "conventional_cell_to_which_the_indices_refer": {"r2SCAN": {"a_ang": 6.554}, "PBEsol": {"a_ang": 6.489}, "RPBE": {"a_ang": 6.717}}, "three_times_the_bulk_modulus_from_the_elastic_constants_r2SCAN_GPa": 121, "the_same_from_a_parabola_through_the_path's_first_three_points_r2SCAN_GPa": 121, "structure_r2SCAN": {"cell_ang": [[0.0, 3.277, 3.277], [3.277, 0.0, 3.277], [3.277, 3.277, 0.0]], "atoms_ang": ["Cd 0.000 0.000 0.000", "Te 1.638 1.638 1.638"]}}, "path_r2SCAN": {"columns": ["strain_percent", "stress_GPa", "energy_meV_per_atom", "volume_change_percent", "the_Cd–Te_bond_that_stretches_most_ang", "gap_eV"], "rows": ["0.0 | 0.0 | 0.0 | 0.0 | 2.838 | 1.16", "0.8 | 0.91 | 2.5 | 2.4 | 2.86 | 1.08", "2.0 | 2.09 | 14.8 | 6.1 | 2.895 | 0.97", "4.0 | 3.62 | 55.3 | 12.5 | 2.951 | 0.79", "6.0 | 4.7 | 116.1 | 19.1 | 3.008 | 0.62", "8.0 | 5.44 | 192.9 | 26.0 | 3.065 | 0.46", "10.0 | 5.91 | 282.0 | 33.1 | 3.122 | 0.32", "12.0 | 6.18 | 380.3 | 40.5 | 3.178 | 0.18", "14.0 | 6.29 | 485.3 | 48.2 | 3.235 | 0.0", "16.0 | 6.27 | 594.8 | 56.1 | 3.292 | 0.0", "18.0 | 6.16 | 706.9 | 64.3 | 3.349 | 0.0", "20.0 | 5.99 | 820.2 | 72.8 | 3.405 | 0.0"]}, "tests_of_stability_r2SCAN": {"columns": ["strain_percent", "lowest_phonon", "stiffness_of_the_softest_long_wave_GPa"], "rows": ["8.0 | 1.13 THz at q = (0, 0.5, -0.5) | 9.7", "10.0 | 0.80 THz at q = (1, 0, 0) | 6.0", "12.0 | 0.54i THz at q = (1, 0, 0) | -2.8"]}, "path_PBEsol_strain_percent_and_stress_GPa": "0.0 0.0; 0.8 0.94; 2.0 2.13; 4.0 3.67; 6.0 4.75; 8.0 5.47; 10.0 5.93; 12.0 6.17; 14.0 6.26; 16.0 6.22; 18.0 6.1", "path_RPBE_strain_percent_and_stress_GPa": "0.0 0.0; 0.8 0.68; 2.0 1.56; 4.0 2.69; 6.0 3.48; 8.0 4.0; 10.0 4.33; 12.0 4.5; 14.0 4.55; 16.0 4.52; 18.0 4.41", "at_the_highest_stress_r2SCAN": {"space_group": "F-43m (216)", "stresses_xx_yy_zz_yz_xz_xy_GPa_tension_positive": [6.29, 6.29, 6.29, 0.0, 0.0, 0.0], "bonds_in_the_cell_with_their_lengths_unstrained_and_here_ang": ["4 Cd–Te: 2.84 to 3.24"], "structure": {"cell_ang": [[0.0, 3.736, 3.736], [3.736, 0.0, 3.736], [3.736, 3.736, 0.0]], "atoms_ang": ["Cd 0.000 0.000 0.000", "Te 1.868 1.868 1.868"]}}, "gaps_there_on_HSE06's_mesh_eV": {"HSE06": 0.28, "r2SCAN": 0.0}, "run_times": ["r²SCAN relaxation of the crystal, in VASP (2 atoms): 207 s on 16 vCPUs (AMD EPYC).", "r²SCAN relaxations along the path, in VASP (2 atoms): 396 s on 16 vCPUs (AMD EPYC).", "r²SCAN single point at the peak, and a trial of moments, in VASP (2 atoms): 102 s on 16 vCPUs (AMD EPYC).", "HSE06 single point at the peak, in VASP (2 atoms): 408 s on 32 vCPUs (AMD EPYC).", "r²SCAN single point at the peak, in VASP (2 atoms): 18 s on 16 vCPUs (Intel Xeon).", "r²SCAN phonons and stiffness of the unstrained crystal, in VASP (32 atoms): 2,375 s on 32 vCPUs (AMD EPYC).", "r²SCAN phonons and stiffness of the strained crystal, in VASP, 3 runs (32 atoms): 1,856 to 2,508 s each on 32 vCPUs (AMD EPYC).", "PBEsol relaxation of the crystal, in VASP (2 atoms): 34 s on 16 vCPUs (AMD EPYC).", "PBEsol relaxations along the path, in VASP (2 atoms): 139 s on 16 vCPUs (AMD EPYC).", "RPBE relaxation of the crystal, in VASP (2 atoms): 53 s on 16 vCPUs (AMD EPYC).", "RPBE relaxations along the path, in VASP (2 atoms): 182 s on 16 vCPUs (AMD EPYC)."]}